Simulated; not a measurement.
{"formula": "Lu2MnO2Se2", "space_group": "P-4m2", "property": "magnetic ground state among collinear orders", "method": {"name": "r²SCAN", "program": "dft", "known_error": "On insulators without a U in our tests, it told rightly whether a magnet has a net moment or is an antiferromagnet in 124 of 135, missed measured ordered moments by 0.4 μB on average, and gave an order to 9 of 22 that really have none. Its competing phases and elements may have used any of our builds. Put on one zero, their energies agreed within 0.13 meV per atom in nine of ten, but about one magnetic run in fifty ended in another state."}, "notes": ["The moments are spins alone, and a site's is that within a sphere whose radius is about 0.4 of its atom's shortest bond."], "caution": "Some of these results are doubtful; see the notes after them.", "structure": {"cell": {"a": 3.784, "c": 8.905}, "sites": [["Lu", "2g", 0, 0.5, 0.3773], ["Mn", "1a", 0, 0, 0], ["O", "1c", 0.5, 0.5, 0.5], ["O", "1d", 0, 0, 0.5], ["Se", "2g", 0, 0.5, 0.8141]], "relaxed_in": "r²SCAN", "starting_structure": "a guess, made by putting other elements into another crystal's structure, and relaxing or resizing it with learned potentials"}, "values": {"magnetic_order": "antiferromagnetic", "kind_of_order_is_decided_in_this_method": true, "net_moment_μB_per_formula_unit": 0.0, "site_moments_μB": {"Mn": [4.18, -4.18]}, "list_of_orders": [{"order": "spins opposed in all of the Mn–Mn pairs at 3.79 Å and none at 8.99 Å", "energy_meV_per_magnetic_atom": -127}, {"order": "the ground state's order (spins opposed in all of the Mn–Mn pairs at 3.79 Å and all at 8.99 Å)", "energy_meV_per_magnetic_atom": -127}, {"order": "spins opposed in half of the Mn–Mn pairs at 3.79 Å and none at 8.99 Å", "energy_meV_per_magnetic_atom": -66}, {"order": "spins opposed in half of the Mn–Mn pairs at 3.79 Å and all at 8.99 Å", "energy_meV_per_magnetic_atom": -66}, {"order": "parallel spins", "energy_meV_per_magnetic_atom": 0}]}, "ground_state": {"method": "r²SCAN", "program": "dft", "energy_above_hull_meV_per_atom": 41}, "notes_on_the_results": {"notes": ["By their coarse meshes of k-points, the list's energies can be several meV off.", "Spins are opposed in all of the Mn–Mn pairs at 3.78 Å and in none at 5.35 Å. The spins form alternating (111) layers, 2.6 Å apart.", "This is the lowest state found from six collinear starts. The list's distances and energies, per Mn, are from rougher runs with fewer k-points, on the structure relaxed from parallel spins. With the two compared states relaxed and with the full k-points, this state lies 135 meV per Mn below parallel spins. The list leaves out further states, from −0.8 up.", "Without a U, the gap in r²SCAN of a compound with moments on an open d shell can be several times too narrow."]}}